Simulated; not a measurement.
{"material": "amorphous As₁₇Si₉Se₃₉.₂Te₃₄.₈", "family": "chalcogenide glasses", "design": {"Ge": 0, "As": 17, "Sb": 0, "Si": 9, "Ga": 0, "chalcogens": {"Se": 53, "Te": 47}}, "nominal_atomic_percent": {"As": 17, "Si": 9, "Se": 39.22, "Te": 34.78}, "method": "One small cell of this glass, which a learned potential quenched from the melt. r²SCAN-D3 in the DFT code relaxed the atoms without spin, in a cell whose volume the potential had set, and HSE06 was run on the result. A gap lies between a cell's highest filled and lowest empty levels at Γ. The gap without tail states leaves about four orbitals per hundred atoms out of each band. The formation energy is from the elements' crystals, with no correction. The quench is many orders of magnitude faster than any real melt's, and the glass has no hydrogen or pores, so a deposited film may be denser or lighter. This composition may crystallise or unmix when it is really melted. In tests r²SCAN-D3 lowered the potential's resting cells by 20 to 75 meV/atom, so the potential's structures are approximate.", "check_against_measurements": "None of these values has been checked against measurements.", "atoms_in_the_cell": {"As": 14, "Se": 32, "Si": 7, "Te": 28}, "shows_crystalline_order": false, "formation_energy_ev_per_atom": -0.036, "r2scan_gap_ev": 0.811, "r2scan_gap_without_tail_states_ev": 1.278, "hse06_gap_ev": 1.222, "hse06_gap_without_tail_states_ev": 1.72, "relaxation": {"converged": true, "steps": 34, "energy_change_ev": -2.524, "largest_force_left_ev_per_angstrom": 0.032}, "structure_from_the_learned_potential": {"cubic_cell_side_angstrom": 13.896, "positions_angstrom": {"As": [[5.156, 1.322, 8.933], [8.605, 3.301, 9.375], [3.281, 8.623, 12.554], [2.932, 2.659, 0.933], [1.734, 10.401, 11.742], [13.149, 3.585, 9.96], [2.335, 5.6, 10.188], [11.215, 0.216, 6.59], [2.554, 9.148, 0.985], [7.702, 6.417, 4.696], [10.518, 10.924, 6.88], [5.462, 7.268, 9.522], [7.362, 1.016, 12.007], [8.448, 9.448, 13.393]], "Se": [[1.067, 10.845, 0.114], [3.731, 4.62, 7.269], [3.112, 7.625, 9.129], [8.847, 5.028, 11.024], [3.466, 12.071, 11.574], [8.881, 1.781, 1.339], [7.494, 12.428, 2.531], [0.573, 9.744, 4.983], [4.518, 6.534, 2.177], [6.551, 7.962, 13.079], [5.799, 2.019, 2.95], [6.996, 4.629, 0.374], [9.702, 0.712, 4.71], [1.166, 4.245, 1.544], [7.647, 11.113, 11.842], [9.758, 12.889, 8.065], [8.661, 4.288, 3.962], [8.89, 10.746, 5.088], [11.739, 11.734, 13.621], [6.603, 13.675, 10.091], [12.804, 2.484, 4.074], [5.737, 0.187, 13.62], [12.403, 1.641, 0.704], [0.103, 12.734, 9.425], [7.621, 4.744, 7.642], [1.205, 11.521, 3.536], [4.603, 4.225, 5.048], [1.913, 0.884, 2.248], [12.257, 12.107, 5.699], [0.355, 5.381, 8.808], [11.114, 6.021, 6.142], [6.28, 13.254, 5.913]], "Si": [[5.56, 5.033, 8.599], [6.537, 6.744, 1.119], [7.491, 3.393, 2.232], [8.205, 12.892, 4.695], [0.13, 2.307, 2.151], [5.322, 6.265, 4.315], [6.969, 0.561, 1.618]], "Te": [[2.113, 2.152, 12.327], [10.577, 7.158, 8.412], [11.946, 10.222, 10.854], [9.235, 12.995, 12.474], [3.704, 11.75, 3.951], [10.055, 8.301, 11.545], [4.636, 10.65, 1.606], [4.058, 11.603, 9.135], [10.216, 3.497, 12.521], [11.283, 8.017, 4.557], [11.059, 3.251, 8.29], [11.307, 10.197, 1.68], [12.921, 6.545, 2.813], [1.522, 11.014, 8.14], [1.852, 0.734, 6.212], [0.865, 3.227, 5.547], [12.779, 8.844, 8.534], [1.666, 7.582, 4.219], [13.769, 0.571, 12.68], [11.997, 7.782, 0.458], [1.324, 6.875, 12.306], [1.362, 1.026, 8.916], [6.878, 1.641, 6.946], [12.483, 5.014, 12.112], [6.525, 8.444, 7.441], [5.359, 3.411, 10.543], [8.211, 7.883, 2.59], [4.365, 8.214, 5.615]]}}, "structure_relaxed_by_dft": {"cubic_cell_side_angstrom": 13.896, "positions_angstrom": {"As": [[5.128, 1.609, 8.77], [8.933, 3.577, 9.636], [3.29, 8.411, 12.504], [2.947, 2.858, 0.941], [1.307, 9.723, 11.81], [13.374, 3.953, 10.065], [2.574, 5.594, 9.844], [11.139, 13.862, 6.388], [2.555, 8.815, 0.998], [7.948, 6.184, 4.439], [10.829, 10.537, 6.944], [5.684, 7.378, 9.452], [6.817, 0.674, 12.09], [7.894, 9.583, 13.236]], "Se": [[0.996, 10.483, 0.176], [4.029, 4.673, 7.257], [3.311, 7.783, 9.18], [8.927, 5.404, 11.181], [2.556, 11.752, 11.401], [8.672, 1.378, 1.14], [7.142, 12.211, 2.662], [1.232, 9.623, 5.314], [4.633, 6.216, 2.126], [6.632, 7.519, 12.876], [5.8, 1.878, 3.091], [7.063, 4.329, 0.303], [9.459, 0.33, 4.636], [1.144, 4.404, 1.566], [7.208, 10.642, 11.207], [10.137, 12.582, 8.14], [8.827, 4.027, 3.769], [8.608, 10.447, 5.164], [11.656, 12.111, 0.005], [5.397, 13.697, 10.354], [12.634, 2.552, 3.94], [5.312, 13.827, 13.825], [12.518, 1.7, 0.545], [13.643, 13.863, 8.858], [7.934, 4.808, 7.734], [1.546, 11.083, 3.454], [4.808, 4.193, 5.089], [1.952, 1.135, 2.303], [12.216, 11.896, 5.465], [0.398, 5.862, 8.873], [11.242, 6.292, 6.491], [6.37, 13.085, 6.416]], "Si": [[5.84, 5.133, 8.621], [6.648, 6.468, 1.022], [7.526, 3.085, 2.166], [7.954, 12.533, 4.85], [0.086, 2.465, 2.116], [5.568, 6.176, 4.227], [6.709, 0.322, 1.692]], "Te": [[2.124, 2.179, 12.317], [10.566, 7.53, 8.593], [11.795, 10.929, 11.513], [8.606, 12.655, 11.92], [4.0, 11.743, 3.372], [10.292, 8.672, 12.107], [4.792, 10.102, 1.261], [3.19, 11.585, 8.946], [10.327, 4.016, 12.811], [11.34, 8.201, 4.683], [11.341, 3.506, 8.393], [10.987, 10.316, 1.703], [13.175, 6.777, 3.245], [0.75, 11.824, 7.656], [2.043, 1.528, 5.899], [0.398, 3.691, 5.507], [12.676, 9.387, 8.703], [1.622, 7.187, 4.763], [0.269, 0.295, 13.008], [11.909, 8.027, 0.508], [2.249, 6.015, 12.471], [1.769, 1.504, 8.633], [7.206, 1.575, 7.073], [12.684, 5.28, 12.262], [6.694, 8.645, 7.359], [5.626, 3.493, 10.525], [8.307, 7.695, 2.385], [4.844, 8.309, 5.37]]}}, "run_times": ["a learned potential's quench at 0.5 K/ps in LAMMPS, 4 melts to a run, 4 runs (400 atoms): 4,495 to 5,050 s each on 4 vCPUs (AMD EPYC, Intel Xeon).", "a learned potential's quench of 6 small cells in LAMMPS (81 atoms): 195 s on 4 vCPUs (AMD EPYC).", "r²SCAN-D3 relaxation, 6 runs (80 to 83 atoms): 168 to 398 s each on 16 vCPUs (AMD EPYC).", "r²SCAN-D3 single point, 6 runs (80 to 83 atoms): 10 to 13 s each on 16 vCPUs (AMD EPYC).", "HSE06 single point, 6 runs (80 to 83 atoms): 26 to 148 s each on 16 vCPUs (AMD EPYC, Intel Xeon)."]}